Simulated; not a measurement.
{"series": "Wet etching by HF₂⁻, with 3 further water molecules: Ti(OH)₂–NHTi(OH)₃, with OH or OOH on the centre", "what_changes": "the number of OOH groups on the centre", "about": "These values are gathered from the members' own records, and the series may have further members that aren't given here. A pair of members is compared in the methods that have both. The methods disagree on it if two put it in opposite orders, each by more than any stated margin, and it's otherwise too close to tell if one is within that margin. Signs are counted likewise. A percentage is null where the mean size is within the margin. Agreement between methods doesn't show that they're right.", "quantities": [{"quantity": "the free-energy barrier at 25 °C, in kJ/mol, as the largest rise from the separate reactants, their complex or an intermediate", "methods_and_checks": ["Each cluster is a free molecule, whose name gives the bond that breaks after a dash, or as atoms 1 and 2 of its SMILES, and one step's rate isn't a film's etch rate. The functionals' values are def2-TZVPD single points by PySCF 2.15.1, in SMD water unless another continuum is named, on B3LYP-D4's structures, which a learned potential proposed, and with B3LYP-D4's vibrations. Any CCSD(T) is Psi4 1.11's DLPNO, with MP2's correction to the basis limit and ωB97M-V's solvation. The separate reactants are the cluster alone, and the etchant with its waters, each at 1 mol/L but for water, which is pure. Every method's barrier is along the path whose top is the lowest found by ωB97M-V, though it may start from a minimum beside that path, and every method's highest free energy is on that same path, which needn't be the lowest by the other methods. These calculations missed their check against measurements. ωB97M-V's barriers are 13 kJ/mol (17%) off on average for molecules in water, and order 49 of 53 clearly different pairs rightly, but its differences are about as far off as the measured ones are large. Against films' etch rates it's 27 kJ/mol (30%) off for Si, Ge and their compounds, and 44 (54%) too low for metals' oxides. It orders only 24 of 35 clear pairs of films rightly, and wrongly makes nitride faster than silica in dilute HF, and Ge slower than Si in H₂O₂.", "A metal starts with at most four neighbours here, fewer than it has in many solids, and so may react far more easily than its film. Its levels include its uptake of water, which is taken to be fast, so they aren't like for like with a nonmetal's. It can take up only the case's own few waters, which it shares with any second metal, so it may still have too few."], "members": [{"member": "Ti(OH)₃–NHTi(OH)₃", "note": "Binding first. The cluster's form has NH₂(Ti)(Ti) and O(Ti) in place of the named form's NH(Ti)(Ti) and OH(Ti), since none was found that is clearly lower by ωB97M-V.", "ωB97M-V": 17.3, "PBE0-D3(BJ)": 12.3, "r²SCAN-D4": 9.4, "LC-ωPBE-D3(BJ)": 21.8, "ωB97M-V in C-PCM": 17.9}, {"member": "Ti(OOH)(OH)₂–NHTi(OH)₃", "note": "Binding first. The cluster's form has NH₂(Ti)(Ti) and O(Ti) in place of the named form's NH(Ti)(Ti) and OH(Ti), since none was found that is clearly lower by ωB97M-V. Its record lists a doubt.", "ωB97M-V": 24.1, "PBE0-D3(BJ)": 22.2, "r²SCAN-D4": 14.2, "LC-ωPBE-D3(BJ)": 27.3, "ωB97M-V in C-PCM": 16.3}], "agreement": {"margin": 4.0, "all methods": {"on_each_member's_sign": {"agree": 2, "disagree": 0}, "on_each_pair's_order": {"agree": 0, "disagree": 0, "too_close_to_tell": 1}}, "PBE0-D3(BJ) against ωB97M-V": {"on_each_member's_sign": {"agree": 2, "disagree": 0}, "on_each_pair's_order": {"agree": 1, "disagree": 0}, "mean_difference": -3.45, "mean_absolute_difference_as_percent_of_the_mean_size": 16.7, "mean_absolute_difference_in_changes_between_members_as_percent_of_their_mean_size": 45.6}, "r²SCAN-D4 against ωB97M-V": {"on_each_member's_sign": {"agree": 2, "disagree": 0}, "on_each_pair's_order": {"agree": 1, "disagree": 0}, "mean_difference": -8.9, "mean_absolute_difference_as_percent_of_the_mean_size": 43.0, "mean_absolute_difference_in_changes_between_members_as_percent_of_their_mean_size": 29.4}, "LC-ωPBE-D3(BJ) against ωB97M-V": {"on_each_member's_sign": {"agree": 2, "disagree": 0}, "on_each_pair's_order": {"agree": 1, "disagree": 0}, "mean_difference": 3.85, "mean_absolute_difference_as_percent_of_the_mean_size": 18.6, "mean_absolute_difference_in_changes_between_members_as_percent_of_their_mean_size": 19.1}, "ωB97M-V in C-PCM against ωB97M-V": {"on_each_member's_sign": {"agree": 2, "disagree": 0}, "on_each_pair's_order": {"agree": 0, "disagree": 0, "too_close_to_tell": 1}, "mean_difference": -3.6, "mean_absolute_difference_as_percent_of_the_mean_size": 20.3, "mean_absolute_difference_in_changes_between_members_as_percent_of_their_mean_size": 123.5}}}, {"quantity": "the path's highest free energy above the separate reactants at 25 °C, in kJ/mol", "methods_and_checks": ["Each cluster is a free molecule, whose name gives the bond that breaks after a dash, or as atoms 1 and 2 of its SMILES, and one step's rate isn't a film's etch rate. The functionals' values are def2-TZVPD single points by PySCF 2.15.1, in SMD water unless another continuum is named, on B3LYP-D4's structures, which a learned potential proposed, and with B3LYP-D4's vibrations. Any CCSD(T) is Psi4 1.11's DLPNO, with MP2's correction to the basis limit and ωB97M-V's solvation. The separate reactants are the cluster alone, and the etchant with its waters, each at 1 mol/L but for water, which is pure. Every method's barrier is along the path whose top is the lowest found by ωB97M-V, though it may start from a minimum beside that path, and every method's highest free energy is on that same path, which needn't be the lowest by the other methods. These calculations missed their check against measurements. ωB97M-V's barriers are 13 kJ/mol (17%) off on average for molecules in water, and order 49 of 53 clearly different pairs rightly, but its differences are about as far off as the measured ones are large. Against films' etch rates it's 27 kJ/mol (30%) off for Si, Ge and their compounds, and 44 (54%) too low for metals' oxides. It orders only 24 of 35 clear pairs of films rightly, and wrongly makes nitride faster than silica in dilute HF, and Ge slower than Si in H₂O₂.", "A metal starts with at most four neighbours here, fewer than it has in many solids, and so may react far more easily than its film. Its levels include its uptake of water, which is taken to be fast, so they aren't like for like with a nonmetal's. It can take up only the case's own few waters, which it shares with any second metal, so it may still have too few."], "members": [{"member": "Ti(OH)₃–NHTi(OH)₃", "ωB97M-V": -14.1, "PBE0-D3(BJ)": 7.2, "r²SCAN-D4": -20.7, "LC-ωPBE-D3(BJ)": -1.3, "ωB97M-V in C-PCM": -31.9}, {"member": "Ti(OOH)(OH)₂–NHTi(OH)₃", "ωB97M-V": 8.4, "PBE0-D3(BJ)": 22.2, "r²SCAN-D4": 3.3, "LC-ωPBE-D3(BJ)": 15.7, "ωB97M-V in C-PCM": -10.2}], "agreement": {"margin": 4.0, "all methods": {"on_each_member's_sign": {"agree": 0, "disagree": 2}, "on_each_pair's_order": {"agree": 1, "disagree": 0}}, "PBE0-D3(BJ) against ωB97M-V": {"on_each_member's_sign": {"agree": 1, "disagree": 1}, "on_each_pair's_order": {"agree": 1, "disagree": 0}, "mean_difference": 17.6, "mean_absolute_difference_as_percent_of_the_mean_size": 156.0, "mean_absolute_difference_in_changes_between_members_as_percent_of_their_mean_size": 33.3}, "r²SCAN-D4 against ωB97M-V": {"on_each_member's_sign": {"agree": 1, "disagree": 0, "too_close_to_tell": 1}, "on_each_pair's_order": {"agree": 1, "disagree": 0}, "mean_difference": -5.85, "mean_absolute_difference_as_percent_of_the_mean_size": 52.0, "mean_absolute_difference_in_changes_between_members_as_percent_of_their_mean_size": 6.7}, "LC-ωPBE-D3(BJ) against ωB97M-V": {"on_each_member's_sign": {"agree": 1, "disagree": 0, "too_close_to_tell": 1}, "on_each_pair's_order": {"agree": 1, "disagree": 0}, "mean_difference": 10.0, "mean_absolute_difference_as_percent_of_the_mean_size": 89.3, "mean_absolute_difference_in_changes_between_members_as_percent_of_their_mean_size": 24.4}, "ωB97M-V in C-PCM against ωB97M-V": {"on_each_member's_sign": {"agree": 1, "disagree": 1}, "on_each_pair's_order": {"agree": 1, "disagree": 0}, "mean_difference": -18.2, "mean_absolute_difference_as_percent_of_the_mean_size": 161.8, "mean_absolute_difference_in_changes_between_members_as_percent_of_their_mean_size": 3.6}}}]}